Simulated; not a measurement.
{"series": "Adsorption of the methylsilanes on Si(100)-(2×1), with one F on each dimer atom", "what_changes": "the number of methyl groups", "about": "These values are gathered from the members' own records, and the series may have further members that aren't given here. A pair of members is compared in the methods that have both. The methods disagree on it if two put it in opposite orders, each by more than any stated margin, and it's otherwise too close to tell if one is within that margin. Signs are counted likewise. A percentage is null where the mean size is within the margin. Agreement between methods doesn't show that they're right.", "quantities": [{"quantity": "adsorption energy, in eV", "methods_and_checks": ["Plane-wave PAW DFT, with one adsorbate in a periodic slab's cell. A learned potential proposed the poses, r²SCAN+rVV10 relaxed the best, and the other functionals took its lowest structure, which they relaxed again on metals and left as it was elsewhere, so another form may be lower in them. Each value is for the lowest structure found in which the adsorbate stays whole, counted from the clean slab and the free adsorbate, and is negative for binding. A member that reacted in every start, or in effect in its lowest structure, is missing. Reactions weren't searched for and no barrier was calculated, so a member with no remark on a lower product may be only metastable too. Members can also differ in their cell, as each one's coverage shows, and unlike surfaces in their slab's thickness and in how fully they're ended."], "members": [{"member": "SiH4", "note": "0.8 per nm²; no bond to the surface; its class is unchecked against measurements", "r²SCAN+rVV10": -0.24, "rev-vdW-DF2": -0.21, "RPBE-D3": -0.16, "HSE06-D3": -0.27, "ωB97M-V": -0.28}, {"member": "SiHMe3", "note": "0.8 per nm²; no bond to the surface; the search also met a lower product of a reaction, at -1.10 eV in r²SCAN+rVV10; its class is unchecked against measurements", "r²SCAN+rVV10": -0.44, "rev-vdW-DF2": -0.38, "RPBE-D3": -0.34, "HSE06-D3": -0.46, "ωB97M-V": -0.49}, {"member": "SiMe4", "note": "0.8 per nm²; no bond to the surface; its class is unchecked against measurements", "r²SCAN+rVV10": -0.3, "rev-vdW-DF2": -0.25, "RPBE-D3": -0.25, "HSE06-D3": -0.31, "ωB97M-V": -0.32}], "agreement": {"margin": 0.05, "all methods": {"on_each_member's_sign": {"agree": 3, "disagree": 0}, "on_each_pair's_order": {"agree": 2, "disagree": 0, "too_close_to_tell": 1}}, "rev-vdW-DF2 against r²SCAN+rVV10": {"on_each_member's_sign": {"agree": 3, "disagree": 0}, "on_each_pair's_order": {"agree": 2, "disagree": 0, "too_close_to_tell": 1}, "mean_difference": 0.0467, "mean_absolute_difference_as_percent_of_the_mean_size": 14.3, "mean_absolute_difference_in_changes_between_members_as_percent_of_their_mean_size": 15.0}, "RPBE-D3 against r²SCAN+rVV10": {"on_each_member's_sign": {"agree": 3, "disagree": 0}, "on_each_pair's_order": {"agree": 3, "disagree": 0}, "mean_difference": 0.0767, "mean_absolute_difference_as_percent_of_the_mean_size": 23.5, "mean_absolute_difference_in_changes_between_members_as_percent_of_their_mean_size": 25.0}, "HSE06-D3 against r²SCAN+rVV10": {"on_each_member's_sign": {"agree": 3, "disagree": 0}, "on_each_pair's_order": {"agree": 2, "disagree": 0, "too_close_to_tell": 1}, "mean_difference": -0.02, "mean_absolute_difference_as_percent_of_the_mean_size": 6.1, "mean_absolute_difference_in_changes_between_members_as_percent_of_their_mean_size": 10.0}, "ωB97M-V against r²SCAN+rVV10": {"on_each_member's_sign": {"agree": 3, "disagree": 0}, "on_each_pair's_order": {"agree": 2, "disagree": 0, "too_close_to_tell": 1}, "mean_difference": -0.0367, "mean_absolute_difference_as_percent_of_the_mean_size": 11.2, "mean_absolute_difference_in_changes_between_members_as_percent_of_their_mean_size": 15.0}}}]}